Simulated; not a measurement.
{"material": "Fm-3m K₂PtCl₆(100) on Pmn2₁ Cu₂CdSiSe₄(110)", "family": "junctions of semiconductors and insulators", "design": {"substrate": "Cu2CdSiSe4", "film": "K2PtCl6", "fit": 1}, "method": "One abrupt interface between two stoichiometric slabs in vacuum, at 0 K, with the film strained to the substrate. Indices are on the axes of each space group's standard setting. Each crystal was relaxed beforehand in r²SCAN+rVV10 in VASP. The learned potential PET-MAD ranked its faces and endings, and with D3 chose the arrangement, and but for magnetic metals and some other magnets set the film's thinning and inner displacements and each slab's far face, which DFT holds as they are. r²SCAN+rVV10 in our DFT code (PAW, 480 eV, dipole correction) relaxed up to 6 Å on each side of the interface, and the same atoms of each slab alone, for up to three pairs of endings. The values are those of the pair with the highest work of separation less the cost of its two cuts, which is the potential's less what the bare slabs gain in DFT. Band edges are those of the unstrained bulk crystals in HSE06, plus any spin–orbit shift from r²SCAN in VASP, lined up by the atoms' potentials in each slab's middle, and followed to the interface along any field there.", "check_against_measurements": {"summary": "The valence offsets were compared with published measurements on 103 pairs, whatever face was measured, and the conduction offsets on 40, many of them derived from measured gaps. They were 0.91 and 0.93 eV off (root mean square). Half of the valence offsets were within 0.38 eV, but 19 missed by over 1 eV, and the worst by 3.9 eV. Sorted afterwards, those with a face that is said to be made neutral by a partly filled plane, or with a warning of a field, did no better than predicting no change, and those with a gap of over 6 eV were about 1.2 eV off. The work and the dipole are unchecked. About a fifth of the library was added after this comparison: most of its magnets, ordered alloys and semimetals, every crystal of over 24 atoms, and those with Pr, Nd or a noble gas.", "properties": {"valence offset": {"bar": "missed, with a mean error in a change of 0.92 eV, against a bar of 0.35 and 1.76 for predicting no change", "least_change_taken_as_resolved": "0.95 eV"}, "conduction offset": {"bar": "missed, with a mean error in a change of 0.70 eV, against a bar of 0.35 and 1.42 for predicting no change", "least_change_taken_as_resolved": "0.95 eV"}}}, "known_limit": "Our DFT code often warns that a k-mesh, which is shifted off Γ, lacks the crystal's symmetry. For 107 bulk crystals with that warning, the HSE06 gaps were within 0.1 eV of VASP's. Its effect on the slabs is untested.", "warnings": ["Nothing tests how far the two crystals would react in time, or whether this interface could be grown. Other faces, endings or oxygen contents can give very different values."], "caution": "Some of these results are doubtful; see the notes after them.", "substrate": {"formula": "Cu2CdSiSe4", "space_group": "Pmn2_1", "lattice_lengths_A": [7.989, 6.775, 6.556], "face": "(110)", "cells_in_the_ending": 1, "outer_planes_before_relaxing": "CdSe, CuSe at 0.4 Å, CuSe at 1.3 Å, SiSe at 1.8 Å", "on_the_relaxed_bare_face": "each element's outermost atom lies at a depth of 0.0 Å for Se, 0.8 Å for Cd, 1.0 Å for Cu and 1.7 Å for Si", "hse06_gap_eV": 1.57, "r2scan_rvv10_gap_without_spin_orbit_coupling_eV": 0.8, "spin_orbit_coupling_included": true, "bare_ionisation_energy_eV": 5.45, "bare_electron_affinity_eV": 3.88}, "film": {"formula": "K2PtCl6", "space_group": "Fm-3m", "lattice_lengths_A": [9.662, 9.662, 9.662], "face": "(100)", "cells_in_the_ending": 1, "outer_planes_before_relaxing": "KCl, PtCl₄ at 2.4 Å (the cut goes through a plane of K₂Cl₂, and leaves it partly filled, with KCl)", "on_the_relaxed_bare_face": "each element's outermost atom lies at a depth of 0.0 Å for Cl, 0.5 Å for K and 2.3 Å for Pt", "note": "The lattice lengths are the unstrained crystal's, and the bare levels the strained film's.", "hse06_gap_eV": 2.92, "r2scan_rvv10_gap_without_spin_orbit_coupling_eV": 1.95, "spin_orbit_coupling_included": true, "bare_ionisation_energy_eV": 6.55, "bare_electron_affinity_eV": 3.63}, "fit": "3 cells of K₂PtCl₆(100) on 2 of Cu₂CdSiSe₄(110), with [011] along [001], in 137.4 Å² and 268 atoms; the film is strained by +2.2% and −4.0% in the plane and +1.0% along its normal", "values": {"valence_offset_eV": -2.22, "conduction_offset_eV": -0.87, "work_of_separation_J_per_m2": 0.22, "shortest_distance_across_A": 2.68, "interface_dipole_eV": -1.12, "alignment": "staggered (type II), with the lower conduction edge in K₂PtCl₆ and the higher valence edge in Cu₂CdSiSe₄"}, "standard_errors": {"valence_offset_eV": 0.2, "conduction_offset_eV": 0.2, "interface_dipole_eV": 0.2}, "definitions": {"valence_offset_eV": "The film's valence edge less the substrate's.", "conduction_offset_eV": "The film's conduction edge less the substrate's.", "work_of_separation_J_per_m2": "The energy to part the interface into two relaxed slabs, with the film still strained.", "shortest_distance_across_A": "The shortest distance between an atom of the substrate and one of the film.", "interface_dipole_eV": "How far joining raises the film's levels against the substrate's, from where a common vacuum level puts them.", "standard_errors": "Rough allowances for tied endings, a field in a slab, charge in r²SCAN's bands or a semimetal's gap on the k-mesh. They aren't statistical, and leave out the method's own error."}, "search": ["the learned potential PET-MAD, with D3's dispersion, relaxed 32 placings, and has a work of separation of 0.30 J/m² for this one", "Cu₂CdSiSe₄ ends, before relaxing and in one cell of its face, in CdSe, CuSe at 0.4 Å, CuSe at 1.3 Å, SiSe at 1.8 Å", "K₂PtCl₆ ends, before relaxing and in one cell of its face, in KCl, PtCl₄ at 2.4 Å (the cut goes through a plane of K₂Cl₂, and leaves it partly filled, with KCl)"], "other_endings": [], "bonding": "shortest distance across 2.68 Å (Cl–Cd, the film's atom first); contacts within 1.17 times their covalent radii and 0.7 Å of both atoms' shortest: Cl–Cd 1.5 per nm² at 2.68 Å, K–Se 2.9 per nm² at 3.21–3.53 Å, K–Cu 0.7 per nm² at 3.38 Å", "structure": {"cell_A": [[6.556, 0.0, 0.0], [0.0, 20.949, 0.0], [0.0, 0.0, 60.48]], "symbols": "Cd Se Cu Se Cu Se Si Se Se Si Se Cu Se Cu Se Cd Cd Se Cu Se Cu Se Si Se Se Si Se Cu Se Cu Se Cd Cd Se Cu Se Cu Se Si Se Se Si Se Cu Se Cu Se Cd Cd Se Cu Se Cu Se Si Se Se Si Se Cu Se Cu Se Cd Cd Se Cu Se Cu Se Si Se Se Si Se Cu Se Cu Se Cd Cd Se Cu Se Cu Se Si Se Se Si Se Cu Se Cu Se Cd Cd Se Cu Se Cu Se Si Se Se Si Se Cu Se Cu Se Cd Cd Se Cu Se Cu Se Si Se Se Si Se Cu Se Cu Se Cd Cd Se Cu Se Cu Se Si Se Se Si Se Cu Se Cu Se Cd Cd Se Cu Se Cu Se Si Se Se Si Se Cu Se Cu Se Cd K Cl Pt Cl Cl Cl Cl Cl K K Cl Pt Cl Cl Cl Cl Cl K K Cl Pt Cl Cl Cl Cl Cl K K Cl Pt Cl Cl Cl Cl Cl K K Cl Pt Cl Cl Cl Cl Cl K K Cl Pt Cl Cl Cl Cl Cl K K Cl Pt Cl Cl Cl Cl Cl K K Cl Pt Cl Cl Cl Cl Cl K K Cl Pt Cl Cl Cl Cl Cl K K Cl Pt Cl Cl Cl Cl Cl K K Cl Pt Cl Cl Cl Cl Cl K K Cl Pt Cl Cl Cl Cl Cl K", "substrate_atoms": 160, "positions_from_the_learned_potential_A": [[0.27, 10.16, 8.02], [2.7, 9.76, 7.21], [3.42, 1.25, 8.27], [5.62, 1.95, 7.73], [0.37, 6.19, 9.13], [2.52, 6.28, 8.33], [3.23, 8.33, 8.91], [5.54, 8.14, 9.02], [2.19, 2.75, 9.58], [6.46, 2.56, 9.75], [5.54, 4.61, 10.13], [3.09, 4.92, 10.18], [2.4, 9.07, 10.95], [6.55, 9.3, 10.88], [5.9, 1.08, 11.42], [3.24, 1.1, 11.4], [6.53, 5.53, 12.41], [2.63, 5.51, 12.43], [3.28, 7.8, 12.81], [5.67, 8.02, 12.83], [0.0, 1.91, 13.58], [2.39, 1.97, 13.8], [3.23, 4.08, 14.12], [5.52, 3.95, 14.27], [2.24, 8.82, 14.71], [6.5, 8.69, 14.87], [5.67, 0.32, 15.19], [3.28, 0.38, 15.41], [2.39, 4.74, 16.15], [0.0, 4.97, 16.17], [5.9, 7.25, 16.56], [3.25, 7.24, 16.57], [6.53, 1.15, 17.58], [2.63, 1.13, 17.6], [3.28, 3.42, 17.98], [5.67, 3.64, 18.0], [0.0, 8.0, 18.75], [2.39, 8.06, 18.96], [3.23, 10.18, 19.29], [5.52, 10.05, 19.44], [2.24, 4.43, 19.88], [6.5, 4.3, 20.03], [5.67, 6.42, 20.35], [3.28, 6.48, 20.57], [2.39, 0.36, 21.32], [0.0, 0.59, 21.34], [5.9, 2.87, 21.72], [3.25, 2.86, 21.74], [6.53, 7.24, 22.75], [2.63, 7.23, 22.76], [3.28, 9.51, 23.15], [5.67, 9.73, 23.17], [0.0, 3.62, 23.91], [2.39, 3.68, 24.13], [3.23, 5.79, 24.45], [5.52, 5.66, 24.61], [2.24, 0.05, 25.05], [6.5, 10.4, 25.2], [5.67, 2.04, 25.52], [3.28, 2.09, 25.74], [2.39, 6.46, 26.49], [0.0, 6.68, 26.51], [5.87, 8.94, 26.84], [3.24, 8.93, 26.87], [6.5, 2.87, 27.95], [2.61, 2.84, 27.91], [3.31, 5.1, 28.29], [5.68, 5.38, 28.33], [6.37, 9.54, 29.1], [2.24, 9.75, 29.16], [3.22, 1.46, 29.65], [5.51, 1.23, 29.8], [2.27, 6.12, 30.18], [6.52, 6.11, 30.37], [5.75, 8.17, 30.91], [3.56, 8.1, 30.18], [2.38, 2.13, 31.65], [0.19, 2.78, 31.04], [6.0, 4.73, 32.08], [3.36, 4.59, 32.14], [0.27, 20.63, 8.02], [2.7, 20.24, 7.21], [3.42, 11.72, 8.27], [5.62, 12.43, 7.73], [0.37, 16.66, 9.13], [2.52, 16.75, 8.33], [3.23, 18.81, 8.91], [5.54, 18.62, 9.02], [2.19, 13.23, 9.58], [6.46, 13.04, 9.75], [5.54, 15.09, 10.13], [3.09, 15.4, 10.18], [2.4, 19.55, 10.95], [6.55, 19.77, 10.88], [5.9, 11.56, 11.42], [3.24, 11.58, 11.4], [6.53, 16.0, 12.41], [2.63, 15.99, 12.43], [3.28, 18.27, 12.81], [5.67, 18.5, 12.83], [0.0, 12.39, 13.58], [2.39, 12.44, 13.8], [3.23, 14.56, 14.12], [5.52, 14.43, 14.27], [2.24, 19.29, 14.71], [6.5, 19.16, 14.87], [5.67, 10.8, 15.19], [3.28, 10.86, 15.41], [2.39, 15.22, 16.15], [0.0, 15.44, 16.17], [5.9, 17.73, 16.56], [3.25, 17.71, 16.57], [6.53, 11.62, 17.58], [2.63, 11.61, 17.6], [3.28, 13.89, 17.98], [5.67, 14.12, 18.0], [0.0, 18.48, 18.75], [2.39, 18.54, 18.96], [3.23, 20.65, 19.29], [5.52, 20.52, 19.44], [2.24, 14.91, 19.88], [6.5, 14.78, 20.03], [5.67, 16.89, 20.35], [3.28, 16.95, 20.57], [2.39, 10.84, 21.32], [0.0, 11.06, 21.34], [5.9, 13.35, 21.72], [3.25, 13.33, 21.74], [6.53, 17.71, 22.75], [2.63, 17.7, 22.76], [3.28, 19.98, 23.15], [5.67, 20.21, 23.17], [0.0, 14.1, 23.91], [2.39, 14.15, 24.13], [3.23, 16.27, 24.45], [5.52, 16.14, 24.61], [2.24, 10.53, 25.05], [6.5, 20.87, 25.2], [5.67, 12.51, 25.52], [3.28, 12.57, 25.74], [2.39, 16.93, 26.49], [0.0, 17.16, 26.51], [5.88, 19.43, 26.87], [3.22, 19.43, 26.93], [6.45, 13.33, 27.99], [2.55, 13.36, 27.89], [3.27, 15.63, 28.39], [5.68, 15.85, 28.32], [6.49, 20.07, 29.1], [2.34, 20.3, 29.29], [3.07, 11.85, 29.55], [5.36, 11.65, 29.73], [2.31, 16.55, 30.38], [6.52, 16.56, 30.35], [5.8, 18.63, 30.87], [3.56, 18.54, 30.26], [2.15, 12.32, 31.56], [6.51, 13.07, 31.18], [5.97, 15.16, 32.04], [3.38, 14.58, 31.92], [0.35, 13.25, 52.79], [0.35, 9.76, 53.27], [0.35, 9.76, 50.92], [5.29, 8.08, 50.88], [1.97, 11.44, 50.88], [5.27, 11.42, 50.89], [1.98, 8.1, 50.89], [0.35, 9.76, 48.59], [3.63, 9.76, 48.44], [0.35, 13.25, 48.4], [3.62, 13.26, 48.32], [3.62, 13.25, 45.99], [2.02, 11.57, 45.99], [5.23, 7.95, 45.99], [2.01, 7.95, 45.99], [5.23, 11.58, 45.99], [3.62, 13.25, 43.66], [0.35, 13.25, 43.54], [3.62, 9.76, 43.56], [0.35, 9.77, 43.44], [0.35, 9.76, 41.11], [5.3, 8.08, 41.11], [1.95, 11.45, 41.11], [5.29, 11.44, 41.11], [1.96, 8.08, 41.11], [0.34, 9.74, 38.76], [3.59, 9.75, 38.89], [0.38, 6.23, 38.81], [3.13, 13.98, 37.64], [3.99, 13.23, 35.6], [2.11, 11.84, 35.37], [5.12, 7.16, 35.33], [2.16, 7.99, 36.53], [5.09, 11.53, 36.71], [2.35, 6.61, 33.56], [3.7, 9.57, 34.12], [0.35, 6.26, 52.79], [0.35, 2.78, 53.27], [0.35, 2.78, 50.92], [5.29, 1.1, 50.88], [1.97, 4.45, 50.88], [5.27, 4.43, 50.89], [1.98, 1.12, 50.89], [0.35, 2.78, 48.59], [3.63, 2.77, 48.44], [0.35, 6.27, 48.4], [3.62, 6.27, 48.32], [3.62, 6.27, 45.99], [2.02, 4.59, 45.99], [5.23, 0.97, 45.99], [2.01, 0.97, 45.99], [5.23, 4.59, 45.99], [3.62, 6.27, 43.66], [0.35, 6.27, 43.54], [3.62, 2.78, 43.56], [0.35, 2.78, 43.44], [0.35, 2.78, 41.11], [5.3, 1.1, 41.11], [1.95, 4.46, 41.11], [5.29, 4.46, 41.11], [1.96, 1.1, 41.11], [0.37, 2.83, 38.77], [3.54, 2.58, 38.85], [0.35, 20.33, 38.9], [3.83, 5.53, 37.87], [3.1, 6.02, 35.7], [1.1, 4.85, 36.09], [5.14, 1.18, 36.65], [1.94, 0.63, 36.19], [3.91, 3.99, 34.79], [4.2, 20.48, 33.93], [0.17, 2.29, 34.41], [0.35, 20.23, 52.79], [0.35, 16.74, 53.27], [0.35, 16.74, 50.92], [5.29, 15.06, 50.88], [1.97, 18.42, 50.88], [5.27, 18.4, 50.89], [1.98, 15.08, 50.89], [0.35, 16.74, 48.59], [3.63, 16.74, 48.44], [0.35, 20.23, 48.4], [3.62, 20.24, 48.32], [3.62, 20.24, 45.99], [2.02, 18.55, 45.99], [5.23, 14.94, 45.99], [2.01, 14.93, 45.99], [5.23, 18.56, 45.99], [3.62, 20.24, 43.66], [0.35, 20.24, 43.54], [3.62, 16.75, 43.56], [0.35, 16.75, 43.44], [0.35, 16.75, 41.11], [5.3, 15.06, 41.11], [1.95, 18.43, 41.11], [5.29, 18.43, 41.11], [1.96, 15.07, 41.11], [0.37, 16.72, 38.76], [3.67, 16.92, 38.74], [0.22, 13.36, 38.75], [3.54, 20.07, 38.55], [3.85, 20.24, 36.24], [2.57, 18.3, 35.91], [5.8, 14.7, 35.88], [2.8, 14.95, 34.43], [5.77, 18.93, 36.43], [4.98, 12.38, 33.62], [4.9, 17.4, 34.12]], "relaxed_positions_A": [[0.27, 10.16, 8.02], [2.7, 9.76, 7.21], [3.42, 1.25, 8.27], [5.62, 1.95, 7.73], [0.37, 6.19, 9.13], [2.52, 6.28, 8.33], [3.23, 8.33, 8.91], [5.54, 8.14, 9.02], [2.19, 2.75, 9.58], [6.46, 2.56, 9.75], [5.54, 4.61, 10.13], [3.09, 4.92, 10.18], [2.4, 9.07, 10.95], [6.55, 9.3, 10.88], [5.9, 1.08, 11.42], [3.24, 1.1, 11.4], [6.53, 5.53, 12.41], [2.63, 5.51, 12.43], [3.28, 7.8, 12.81], [5.67, 8.02, 12.83], [0.0, 1.91, 13.58], [2.39, 1.97, 13.8], [3.23, 4.08, 14.12], [5.52, 3.95, 14.27], [2.24, 8.82, 14.71], [6.5, 8.69, 14.87], [5.67, 0.32, 15.19], [3.28, 0.38, 15.41], [2.39, 4.74, 16.15], [0.0, 4.97, 16.17], [5.9, 7.25, 16.56], [3.25, 7.24, 16.57], [6.53, 1.15, 17.58], [2.63, 1.13, 17.6], [3.28, 3.42, 17.98], [5.67, 3.64, 18.0], [0.0, 8.0, 18.75], [2.39, 8.06, 18.96], [3.23, 10.18, 19.29], [5.52, 10.05, 19.44], [2.24, 4.43, 19.88], [6.5, 4.3, 20.03], [5.67, 6.42, 20.35], [3.28, 6.48, 20.57], [2.39, 0.36, 21.32], [0.0, 0.59, 21.34], [5.9, 2.87, 21.72], [3.25, 2.86, 21.74], [6.53, 7.24, 22.75], [2.63, 7.23, 22.76], [3.28, 9.51, 23.15], [5.67, 9.73, 23.17], [0.0, 3.62, 23.91], [2.39, 3.68, 24.13], [3.23, 5.79, 24.45], [5.52, 5.66, 24.61], [2.24, 0.05, 25.05], [6.5, 10.4, 25.2], [5.67, 2.04, 25.52], [3.28, 2.09, 25.74], [2.39, 6.46, 26.49], [0.0, 6.68, 26.51], [5.88, 8.95, 26.86], [3.25, 8.93, 26.85], [6.51, 2.84, 27.94], [2.62, 2.85, 27.92], [3.3, 5.12, 28.3], [5.68, 5.36, 28.32], [6.39, 9.58, 29.1], [2.25, 9.74, 29.15], [3.21, 1.45, 29.64], [5.51, 1.23, 29.82], [2.26, 6.11, 30.2], [6.5, 6.1, 30.35], [5.74, 8.16, 30.89], [3.54, 8.08, 30.17], [2.37, 2.11, 31.65], [0.18, 2.78, 31.03], [6.0, 4.74, 32.1], [3.39, 4.53, 32.05], [0.27, 20.63, 8.02], [2.7, 20.24, 7.21], [3.42, 11.72, 8.27], [5.62, 12.43, 7.73], [0.37, 16.66, 9.13], [2.52, 16.75, 8.33], [3.23, 18.81, 8.91], [5.54, 18.62, 9.02], [2.19, 13.23, 9.58], [6.46, 13.04, 9.75], [5.54, 15.09, 10.13], [3.09, 15.4, 10.18], [2.4, 19.55, 10.95], [6.55, 19.77, 10.88], [5.9, 11.56, 11.42], [3.24, 11.58, 11.4], [6.53, 16.0, 12.41], [2.63, 15.99, 12.43], [3.28, 18.27, 12.81], [5.67, 18.5, 12.83], [0.0, 12.39, 13.58], [2.39, 12.44, 13.8], [3.23, 14.56, 14.12], [5.52, 14.43, 14.27], [2.24, 19.29, 14.71], [6.5, 19.16, 14.87], [5.67, 10.8, 15.19], [3.28, 10.86, 15.41], [2.39, 15.22, 16.15], [0.0, 15.44, 16.17], [5.9, 17.73, 16.56], [3.25, 17.71, 16.57], [6.53, 11.62, 17.58], [2.63, 11.61, 17.6], [3.28, 13.89, 17.98], [5.67, 14.12, 18.0], [0.0, 18.48, 18.75], [2.39, 18.54, 18.96], [3.23, 20.65, 19.29], [5.52, 20.52, 19.44], [2.24, 14.91, 19.88], [6.5, 14.78, 20.03], [5.67, 16.89, 20.35], [3.28, 16.95, 20.57], [2.39, 10.84, 21.32], [0.0, 11.06, 21.34], [5.9, 13.35, 21.72], [3.25, 13.33, 21.74], [6.53, 17.71, 22.75], [2.63, 17.7, 22.76], [3.28, 19.98, 23.15], [5.67, 20.21, 23.17], [0.0, 14.1, 23.91], [2.39, 14.15, 24.13], [3.23, 16.27, 24.45], [5.52, 16.14, 24.61], [2.24, 10.53, 25.05], [6.5, 20.87, 25.2], [5.67, 12.51, 25.52], [3.28, 12.57, 25.74], [2.39, 16.93, 26.49], [0.0, 17.16, 26.51], [5.88, 19.43, 26.88], [3.23, 19.43, 26.92], [6.47, 13.3, 27.96], [2.57, 13.36, 27.91], [3.28, 15.66, 28.39], [5.68, 15.83, 28.31], [6.5, 20.09, 29.09], [2.34, 20.29, 29.29], [3.08, 11.84, 29.55], [5.38, 11.66, 29.75], [2.3, 16.54, 30.39], [6.52, 16.55, 30.34], [5.8, 18.63, 30.86], [3.56, 18.52, 30.25], [2.18, 12.3, 31.58], [6.54, 13.06, 31.21], [5.97, 15.16, 32.05], [3.4, 14.57, 31.88], [0.35, 13.25, 52.75], [0.35, 9.76, 53.23], [0.35, 9.76, 50.88], [5.29, 8.08, 50.84], [1.97, 11.44, 50.84], [5.27, 11.42, 50.85], [1.99, 8.1, 50.85], [0.36, 9.76, 48.55], [3.63, 9.76, 48.39], [0.35, 13.25, 48.36], [3.63, 13.26, 48.28], [3.63, 13.26, 45.95], [2.02, 11.57, 45.95], [5.24, 7.96, 45.94], [2.02, 7.95, 45.95], [5.24, 11.58, 45.95], [3.63, 13.26, 43.62], [0.35, 13.26, 43.5], [3.63, 9.76, 43.52], [0.35, 9.77, 43.4], [0.35, 9.76, 41.07], [5.3, 8.08, 41.07], [1.96, 11.45, 41.06], [5.3, 11.44, 41.07], [1.96, 8.08, 41.07], [0.35, 9.74, 38.73], [3.59, 9.73, 38.8], [0.37, 6.28, 38.73], [3.14, 13.97, 37.7], [4.0, 13.22, 35.64], [2.16, 11.8, 35.43], [5.11, 7.18, 35.43], [2.13, 8.01, 36.47], [5.13, 11.55, 36.75], [2.46, 6.55, 33.55], [3.72, 9.55, 33.99], [0.35, 6.26, 52.75], [0.35, 2.78, 53.23], [0.35, 2.78, 50.88], [5.29, 1.1, 50.84], [1.97, 4.45, 50.84], [5.27, 4.43, 50.85], [1.99, 1.12, 50.85], [0.36, 2.78, 48.55], [3.63, 2.78, 48.39], [0.35, 6.27, 48.36], [3.63, 6.27, 48.28], [3.63, 6.27, 45.95], [2.02, 4.59, 45.95], [5.24, 0.97, 45.94], [2.02, 0.97, 45.95], [5.24, 4.59, 45.95], [3.63, 6.27, 43.62], [0.35, 6.27, 43.5], [3.63, 2.78, 43.52], [0.35, 2.78, 43.4], [0.35, 2.78, 41.07], [5.3, 1.1, 41.07], [1.96, 4.46, 41.06], [5.3, 4.46, 41.07], [1.96, 1.1, 41.07], [0.37, 2.85, 38.74], [3.53, 2.6, 38.77], [0.37, 20.32, 38.85], [3.75, 5.59, 37.95], [3.11, 6.03, 35.73], [1.1, 4.86, 36.06], [5.17, 1.15, 36.65], [1.96, 0.65, 36.24], [3.97, 4.01, 34.92], [4.16, 20.51, 33.95], [0.23, 2.31, 34.38], [0.35, 20.23, 52.75], [0.35, 16.74, 53.23], [0.35, 16.74, 50.88], [5.29, 15.06, 50.84], [1.97, 18.42, 50.84], [5.27, 18.4, 50.85], [1.99, 15.08, 50.85], [0.36, 16.74, 48.55], [3.63, 16.74, 48.39], [0.35, 20.23, 48.36], [3.63, 20.24, 48.28], [3.63, 20.24, 45.95], [2.02, 18.56, 45.95], [5.24, 14.94, 45.94], [2.02, 14.94, 45.95], [5.24, 18.56, 45.95], [3.63, 20.24, 43.62], [0.35, 20.24, 43.5], [3.63, 16.75, 43.52], [0.35, 16.75, 43.4], [0.35, 16.75, 41.07], [5.3, 15.06, 41.07], [1.96, 18.43, 41.06], [5.3, 18.43, 41.07], [1.96, 15.07, 41.07], [0.38, 16.73, 38.73], [3.7, 16.9, 38.65], [0.22, 13.36, 38.71], [3.57, 20.06, 38.56], [3.85, 20.24, 36.24], [2.54, 18.33, 35.92], [5.78, 14.71, 35.91], [2.81, 14.91, 34.47], [5.74, 18.9, 36.39], [4.99, 12.4, 33.68], [4.81, 17.42, 34.02]], "largest_force_eV_per_A": 0.02}, "notes_on_the_results": {"warnings": ["The slab of K₂PtCl₆ carries a field, by which its levels are put 0.23 eV lower at the interface than in its middle. The values are less sure for that.", "K₂PtCl₆'s bare levels, and so the dipole, are those of its partly filled plane, and may be far from a real surface's. So may the line-up, where the crystals hardly bond.", "In r²SCAN's narrower gaps the two crystals' bands overlap, so charge that passes between them may make the offsets too small.", "The joined cell has rearranged, moving an atom of K in K₂PtCl₆ by 3.5 Å, and another search could end elsewhere."]}, "run_times": ["structure search with the learned potential PET-MAD and D3 (268 atoms): 772 s on 16 vCPUs (AMD EPYC).", "r²SCAN+rVV10 potentials and edges of a bulk crystal in our DFT code, 2 runs (9 to 16 atoms): 9 to 11 s each on 16 vCPUs (AMD EPYC).", "HSE06 band edges of a bulk crystal in our DFT code, 2 runs (9 to 16 atoms): 14 to 16 s each on 16 vCPUs (AMD EPYC).", "r²SCAN+rVV10 relaxation of a slab in our DFT code (268 atoms): 2,227 s on 60 vCPUs (Intel Xeon).", "r²SCAN+rVV10 single point of a slab in our DFT code (268 atoms): 433 s on 60 vCPUs (Intel Xeon).", "r²SCAN+rVV10 relaxation of a slab in our DFT code, 2 runs (108 to 160 atoms): 448 to 816 s each on 16 vCPUs (Intel Xeon).", "r²SCAN+rVV10 single point of a slab in our DFT code, 2 runs (108 to 160 atoms): 324 to 519 s each on 16 vCPUs (Intel Xeon)."]}